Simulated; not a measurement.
{"material": "amorphous Si₅₈Mg₂₂Ta₂₀ oxynitride with 23% N", "family": "silicate, aluminate and oxynitride glasses", "design": {"Al": 0, "Mg": 22, "Sr": 0, "La": 0, "Y": 0, "Sc": 0, "Ta": 20, "Ti": 0, "nitrogen": 23}, "nominal_atomic_percent": {"Si": 21.59, "Mg": 8.19, "Ta": 7.45, "O": 48.33, "N": 14.44}, "method": "One small cell of this glass, which a learned potential quenched from the melt. r²SCAN in the DFT code relaxed the atoms without spin, in a cell whose volume the potential had set, and HSE06 was run on the result. A gap lies between a cell's highest filled and lowest empty levels at Γ, so tail and defect states count. The formation energy is from the elements' crystals and O₂ and N₂ molecules, with no correction. The quench is many orders of magnitude faster than any real melt's, and the glass has no hydrogen or pores, so a deposited film may be denser or lighter. This composition may crystallise, unmix or lose nitrogen when it is really melted.", "check_against_measurements": "None of these values has been checked against measurements.", "atoms_in_the_cell": {"Mg": 7, "N": 12, "O": 40, "Si": 18, "Ta": 6}, "shows_crystalline_order": false, "formation_energy_ev_per_atom": -2.427, "r2scan_gap_ev": 3.057, "hse06_gap_ev": 3.993, "relaxation": {"converged": true, "steps": 8, "energy_change_ev": -0.281, "largest_force_left_ev_per_angstrom": 0.03}, "structure_from_the_learned_potential": {"cubic_cell_side_angstrom": 10.374, "positions_angstrom": {"Mg": [[4.809, 9.951, 2.386], [6.42, 2.047, 8.797], [1.963, 5.528, 8.727], [4.978, 6.13, 2.709], [3.298, 7.775, 0.222], [1.562, 0.066, 0.145], [6.896, 9.289, 8.846]], "N": [[5.046, 1.269, 1.367], [7.319, 2.498, 0.277], [4.752, 2.682, 7.697], [8.468, 0.167, 1.467], [3.17, 4.117, 9.614], [8.892, 4.328, 4.583], [8.546, 8.94, 7.615], [6.621, 7.553, 9.78], [0.195, 4.027, 2.374], [1.667, 8.42, 3.88], [3.721, 3.634, 5.189], [8.222, 5.567, 0.826]], "O": [[10.115, 1.917, 3.841], [1.413, 8.46, 0.071], [9.407, 8.987, 3.95], [4.07, 6.136, 0.929], [8.164, 0.975, 8.594], [3.512, 6.212, 4.235], [0.028, 7.411, 5.808], [7.951, 1.755, 5.233], [6.579, 10.367, 3.735], [7.878, 6.551, 5.651], [5.366, 1.84, 5.173], [6.418, 5.488, 3.72], [7.303, 7.874, 1.966], [10.202, 2.824, 6.289], [5.562, 0.242, 9.22], [9.858, 3.19, 9.906], [2.917, 5.722, 6.722], [1.867, 2.594, 7.863], [3.186, 1.331, 9.601], [3.802, 10.335, 4.05], [10.14, 6.52, 3.366], [1.277, 4.797, 4.741], [3.665, 9.635, 0.629], [3.169, 7.167, 8.738], [0.448, 1.463, 1.268], [6.712, 2.551, 2.999], [2.242, 2.251, 2.998], [9.217, 7.938, 0.2], [6.472, 4.148, 5.973], [7.916, 5.918, 8.129], [0.181, 6.998, 8.394], [3.713, 8.254, 6.273], [2.023, 1.319, 5.659], [5.163, 3.929, 1.343], [0.753, 5.937, 0.106], [0.136, 0.45, 7.056], [10.205, 0.112, 9.498], [4.654, 8.112, 2.936], [5.432, 6.664, 7.431], [5.725, 4.995, 9.432]], "Si": [[6.415, 6.27, 8.715], [9.251, 2.711, 4.985], [5.107, 3.273, 6.168], [4.451, 0.547, 10.36], [6.696, 1.553, 4.245], [9.382, 10.323, 8.088], [3.322, 2.745, 8.659], [0.66, 2.388, 2.573], [0.174, 7.849, 4.251], [0.263, 7.471, 9.975], [7.353, 5.161, 4.925], [3.852, 7.011, 7.307], [10.302, 4.977, 3.8], [7.785, 7.159, 0.557], [0.965, 1.813, 6.796], [4.457, 4.783, 0.103], [6.099, 2.569, 1.446], [2.823, 5.082, 5.175]], "Ta": [[8.952, 1.457, 0.126], [3.402, 8.299, 4.352], [9.794, 4.655, 0.664], [3.306, 1.761, 4.45], [9.002, 7.184, 7.097], [7.993, 9.397, 2.799]]}}, "structure_relaxed_by_dft": {"cubic_cell_side_angstrom": 10.374, "positions_angstrom": {"Mg": [[4.808, 9.93, 2.402], [6.427, 2.043, 8.755], [2.016, 5.507, 8.761], [4.96, 6.095, 2.713], [3.302, 7.764, 0.253], [1.54, 0.059, 0.159], [6.8, 9.215, 8.891]], "N": [[5.026, 1.265, 1.403], [7.29, 2.444, 0.259], [4.748, 2.674, 7.677], [8.447, 0.199, 1.45], [3.182, 4.074, 9.624], [8.881, 4.332, 4.602], [8.453, 8.979, 7.625], [6.568, 7.506, 9.886], [0.219, 4.046, 2.409], [1.712, 8.35, 3.747], [3.704, 3.612, 5.178], [8.309, 5.547, 0.85]], "O": [[10.116, 1.931, 3.857], [1.416, 8.466, 0.065], [9.523, 9.089, 3.88], [4.05, 6.1, 0.93], [8.204, 1.069, 8.542], [3.535, 6.201, 4.288], [0.029, 7.509, 5.788], [7.936, 1.757, 5.222], [6.599, 10.356, 3.732], [7.868, 6.566, 5.654], [5.351, 1.842, 5.129], [6.448, 5.509, 3.687], [7.4, 7.879, 2.021], [10.158, 2.783, 6.324], [5.576, 0.26, 9.255], [9.854, 3.205, 9.903], [2.937, 5.67, 6.77], [1.868, 2.566, 7.834], [3.184, 1.307, 9.589], [3.804, 10.316, 4.107], [10.1, 6.535, 3.389], [1.261, 4.837, 4.79], [3.664, 9.634, 0.639], [3.169, 7.136, 8.775], [0.433, 1.476, 1.267], [6.759, 2.551, 2.982], [2.232, 2.245, 2.972], [9.211, 7.933, 0.156], [6.451, 4.165, 5.96], [7.929, 5.997, 8.159], [0.167, 7.078, 8.342], [3.643, 8.186, 6.274], [1.982, 1.321, 5.594], [5.192, 3.931, 1.35], [0.776, 5.963, 0.029], [0.163, 0.393, 7.053], [10.169, 0.083, 9.503], [4.621, 8.084, 2.91], [5.446, 6.737, 7.491], [5.726, 4.954, 9.412]], "Si": [[6.42, 6.258, 8.758], [9.233, 2.717, 4.994], [5.102, 3.263, 6.154], [4.439, 0.541, 0.004], [6.69, 1.543, 4.217], [9.364, 10.329, 8.083], [3.321, 2.715, 8.649], [0.636, 2.392, 2.572], [0.196, 7.882, 4.219], [0.265, 7.5, 9.931], [7.345, 5.188, 4.92], [3.849, 6.994, 7.343], [10.287, 4.994, 3.832], [7.814, 7.136, 0.592], [0.952, 1.776, 6.781], [4.47, 4.761, 0.107], [6.092, 2.559, 1.458], [2.819, 5.078, 5.209]], "Ta": [[8.934, 1.514, 0.075], [3.41, 8.276, 4.349], [9.882, 4.673, 0.676], [3.29, 1.764, 4.408], [8.995, 7.242, 7.081], [8.047, 9.436, 2.789]]}}, "run_times": ["a learned potential's quench at 7 K/ps in LAMMPS, 4 melts to a run, 4 runs (400 to 403 atoms): 3,202 to 3,856 s each on 4 vCPUs (AMD EPYC).", "a learned potential's quench of 6 small cells in LAMMPS (83 atoms): 223 s on 4 vCPUs (AMD EPYC).", "r²SCAN relaxation, 6 runs (81 to 83 atoms): 45 to 80 s each on 16 vCPUs (Intel Xeon).", "r²SCAN single point, 6 runs (81 to 83 atoms): 7 to 13 s each on 16 vCPUs (Intel Xeon).", "HSE06 single point, 6 runs (81 to 83 atoms): 16 to 41 s each on 16 vCPUs (Intel Xeon)."]}